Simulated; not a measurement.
{"property": "how strain changes a point defect's energies", "host": "zinc-blende BN", "formula": "BN", "defect": "Be on a site of B paired with Mg on a site of B", "symbol": "Be_B–Mg_B", "method": "Plane-wave PAW DFT, in a supercell of 256 sites with one k-point away from Γ, Gaussian smearing of 0.01 eV and no symmetry, at 0 K and without vibrations, dispersion or spin–orbit coupling. Each charge starts from its own lowest site, structure and spin, which a search of many sites, rebonded shapes and random moves had found in r²SCAN and HSE06, without strain and with an older build. HSE06 relaxed the atoms to 0.005 eV/Å without strain, and to 0.01 at each strain of the series. DD-r²SCAN and r²SCAN each moved the atoms again, without strain. Each method has its own lattice and elastic constants, and its cutoff's middle is 510 eV in HSE06, 570 eV in DD-r²SCAN and 570 eV in r²SCAN. DD-r²SCAN is a dielectric-dependent global hybrid on r²SCAN, whose 22.4% of exact exchange is the inverse of r²SCAN's optical permittivity. G₀W₀ gives only the slope of the host's gap, on r²SCAN's orbitals and lattice and among 6×6×6 k-points. Each relaxed cell was searched for lower electronic states, with an open shell's net spin held. A strained one starts from the unstrained structure and magnetic order, so another form may come lower under strain. Dipoles come from the stress less the perfect supercell's, averaged over the defect's own symmetry. Charged formation energies have Kumagai and Oba's correction, with r²SCAN's static permittivity and its slope in the strain. Their dipoles take the band edge's own slope, in place of the program's estimated offset.", "known_error": "Against measurements, and as a share of their mean size, HSE06 missed the volumes of 12 dopants in Si, Ge, GaAs and diamond by 20% on average, the pressure shifts of 16 levels in Si, Ge, GaAs and InP by 19%, and the traceless dipoles of 6 defects in Si and diamond by 26%, with every clear sign right. Most of those levels' shifts are largely the band's own. No other host was checked, and so no oxide or nitride.", "definitions": "Strain and stress are positive in tension. The conventional cell's a lies along x and its b in the plane of x and y, and tensors are listed as xx, yy, zz, yz, xz and xy. The elastic dipole is minus the formation energy's slope in the strain, with the atoms' chemical potentials fixed. The relaxation volume is that energy's slope in the pressure, where 1 Å³ is 6.24 meV/GPa. It's the crystal's change of volume at a fixed number of sites. An atom's listed neighbours are only its nearest, and may leave out bonds that are over about a tenth longer. A charged defect's values depend on where its electrons go, and have the Fermi level tied to the valence band's top unless they name the conduction band. Where a strain splits either edge, dipoles and slopes take its mean, while the series takes the highest valence state and the lowest conduction one. Under biaxial strain the crystal is a film on the named plane with a free face, and under uniaxial stress a bar along the named direction with free sides, both by linear elasticity. Slopes are for the printed orientation under each equivalent plane or direction. The series takes at each sign the one that lowers the energy most, as if the defect could turn. Each charge is oriented and turned by itself, so the difference of two charges' printed slopes needn't be a level's.", "notes": ["At the charge -2: In the search this pair lay above its separated parts at every Fermi level, so it isn't bound, and would last only while they can't move."], "host_crystal": {"space_group": "F-43m", "a_b_c_Å": {"HSE06": [3.596, 3.596, 3.596], "DD-r²SCAN": [3.592, 3.592, 3.592], "r²SCAN": [3.61, 3.61, 3.61]}, "volume_per_atom_Å3": {"HSE06": 5.81, "DD-r²SCAN": 5.79, "r²SCAN": 5.88}, "bulk_modulus_GPa": {"HSE06": 404, "DD-r²SCAN": 411, "r²SCAN": 390}, "elastic_constants_in_HSE06_GPa": {"C11": 841, "C12": 186, "C44": 482}, "band_gap_eV": {"HSE06": 5.8, "DD-r²SCAN": 6.7, "r²SCAN": 5.0}, "gap_under_pressure_meV_per_GPa": {"HSE06": 3.3, "DD-r²SCAN": 3.8, "r²SCAN": 3.3, "G₀W₀": 5.0}, "dipole_to_add_per_unit_charge_for_the_conduction_band_in_HSE06_eV": [1.3, 1.3, 1.3, 0.0, 0.0, 0.0]}, "states": [{"charge": 0, "net_spin_μB": 2, "structure_in_HSE06": {"point_group_within_0.04_Å": "1", "in_words": "One Mg has 4 N at 1.82 to 1.86 Å and 1 Be at 2.50 Å, and lies on a site of B, which in the perfect crystal has 4 neighbours at a mean 1.56 Å. One Be has 4 N at 1.62 to 1.65 Å, and lies on a site of B, which in the perfect crystal has 4 neighbours at a mean 1.56 Å. The host's other largest moves are N by 0.36 Å and N by 0.33 Å. The largest moments, in μB, are 0.47 on N, 0.40 on N and 0.12 on N.", "nearest_atoms_Å": ["Mg -0.90 -0.87 -0.01", "Be 0.90 0.87 0.01", "N 1.80 -0.12 0.93", "N 0.11 0.10 -1.20", "N -0.11 1.78 0.93", "N 1.81 1.80 -1.01", "N 0.10 -1.99 1.02", "N -1.97 -1.96 -1.06", "N -2.04 0.13 1.06"]}, "Bader_charges_and_volumes_in_HSE06": "Mg +1.67 e and 4.0 Å³; Be +1.68 e and 1.3 Å³; the perfect host's B +2.24 e and 1.5 Å³; the perfect host's N -2.24 e and 10.1 Å³", "elastic_dipole_eV": {"HSE06": [29.8, 27.2, 35.4, -2.7, 0.1, -4.0], "DD-r²SCAN": [30.3, 27.6, 35.9, -2.8, 0.0, -4.1], "r²SCAN": [27.4, 27.4, 35.5, -0.5, -0.5, -2.9]}, "relaxation_volume_Å3": {"HSE06": 12.2, "DD-r²SCAN": 12.2, "r²SCAN": 12.4}, "slopes_of_the_formation_energy": {"meV_per_%_of_biaxial_strain": {"(0 0 1)": {"HSE06": -413, "DD-r²SCAN": -424, "r²SCAN": -399}, "(0 1 0)": {"HSE06": -532, "DD-r²SCAN": -543, "r²SCAN": -513}, "(1 0 0)": {"HSE06": -495, "DD-r²SCAN": -504, "r²SCAN": -513}}, "meV_per_%_of_strain_under_uniaxial_stress": {"[1 1 0]": {"HSE06": -169, "DD-r²SCAN": -173, "r²SCAN": -172}, "[1 -1 0]": {"HSE06": -248, "DD-r²SCAN": -255, "r²SCAN": -230}, "[1 0 -1]": {"HSE06": -268, "DD-r²SCAN": -274, "r²SCAN": -264}, "[0 1 1]": {"HSE06": -222, "DD-r²SCAN": -227, "r²SCAN": -253}, "[0 1 -1]": {"HSE06": -277, "DD-r²SCAN": -282, "r²SCAN": -264}, "[1 0 1]": {"HSE06": -269, "DD-r²SCAN": -274, "r²SCAN": -253}}}}, {"charge": -1, "net_spin_μB": 1, "structure_in_HSE06": {"point_group_within_0.04_Å": "m", "in_words": "One Be has 4 N at 1.63 to 1.66 Å, and lies on a site of B, which in the perfect crystal has 4 neighbours at a mean 1.56 Å. One Mg has 4 N at 1.82 to 1.85 Å and 1 Be at 2.51 Å, and lies on a site of B, which in the perfect crystal has 4 neighbours at a mean 1.56 Å. The host's other largest moves are N by 0.36 Å. The largest moments, in μB, are 0.49 on N and 0.11 on N.", "nearest_atoms_Å": ["Be 0.02 0.89 0.89", "Mg -0.02 -0.89 -0.89", "N -1.20 0.12 0.12", "N 0.93 1.80 -0.11", "N 0.93 -0.11 1.80", "N -1.00 1.81 1.81", "N 1.02 0.11 -1.99", "N 1.02 -1.99 0.11", "N -1.07 -1.96 -1.96"]}, "Bader_charges_and_volumes_in_HSE06": "Be +1.68 e and 1.3 Å³; Mg +1.67 e and 3.9 Å³", "elastic_dipole_eV": {"HSE06": [35.2, 29.5, 29.5, -5.7, -0.4, -0.4], "DD-r²SCAN": [35.6, 29.9, 29.9, -5.8, -0.4, -0.4], "r²SCAN": [34.4, 28.9, 28.9, -5.4, -0.2, -0.2]}, "relaxation_volume_Å3": {"HSE06": 12.4, "DD-r²SCAN": 12.4, "r²SCAN": 12.6}, "relaxation_volume_with_the_Fermi_level_at_the_conduction_band_Å3": {"HSE06": 11.9, "DD-r²SCAN": 11.8, "r²SCAN": 12.1}, "slopes_of_the_formation_energy": {"meV_per_%_of_biaxial_strain": {"(0 0 1), (0 1 0)": {"HSE06": -516, "DD-r²SCAN": -526, "r²SCAN": -510}, "(1 0 0)": {"HSE06": -434, "DD-r²SCAN": -445, "r²SCAN": -432}}, "meV_per_%_of_strain_under_uniaxial_stress": {"[1 1 0], [1 0 1]": {"HSE06": -257, "DD-r²SCAN": -262, "r²SCAN": -255}, "[1 -1 0], [1 0 -1]": {"HSE06": -265, "DD-r²SCAN": -269, "r²SCAN": -258}, "[0 1 1]": {"HSE06": -163, "DD-r²SCAN": -168, "r²SCAN": -164}, "[0 1 -1]": {"HSE06": -275, "DD-r²SCAN": -282, "r²SCAN": -271}}}}, {"charge": -2, "net_spin_μB": 0, "structure_in_HSE06": {"point_group_within_0.04_Å": "m", "in_words": "One Mg has 4 N at 1.80 to 1.84 Å and 1 Be at 2.55 Å, and lies on a site of B, which in the perfect crystal has 4 neighbours at a mean 1.56 Å. One Be has 4 N at 1.59 to 1.67 Å, and lies on a site of B, which in the perfect crystal has 4 neighbours at a mean 1.56 Å.", "nearest_atoms_Å": ["Mg 0.02 0.90 0.90", "Be -0.02 -0.90 -0.90", "N -1.12 -0.09 -0.09", "N -0.96 -1.85 -1.85", "N 0.96 0.08 -1.82", "N 0.96 -1.82 0.08", "N 1.06 1.98 -0.13", "N 1.06 -0.13 1.98", "N -1.04 1.96 1.96"]}, "Bader_charges_and_volumes_in_HSE06": "Mg +1.66 e and 3.8 Å³; Be +1.69 e and 1.3 Å³", "elastic_dipole_eV": {"HSE06": [35.8, 32.2, 32.2, -2.3, 0.9, 0.9], "DD-r²SCAN": [36.3, 32.7, 32.7, -2.3, 0.9, 0.9], "r²SCAN": [35.0, 31.4, 31.4, -2.2, 0.8, 0.8]}, "relaxation_volume_Å3": {"HSE06": 13.2, "DD-r²SCAN": 13.2, "r²SCAN": 13.4}, "relaxation_volume_with_the_Fermi_level_at_the_conduction_band_Å3": {"HSE06": 12.2, "DD-r²SCAN": 12.0, "r²SCAN": 12.3}, "slopes_of_the_formation_energy": {"meV_per_%_of_biaxial_strain": {"(0 0 1), (0 1 0)": {"HSE06": -538, "DD-r²SCAN": -549, "r²SCAN": -531}, "(1 0 0)": {"HSE06": -485, "DD-r²SCAN": -496, "r²SCAN": -480}}, "meV_per_%_of_strain_under_uniaxial_stress": {"[1 1 0], [1 0 1]": {"HSE06": -280, "DD-r²SCAN": -286, "r²SCAN": -276}, "[1 -1 0], [1 0 -1]": {"HSE06": -262, "DD-r²SCAN": -268, "r²SCAN": -259}, "[0 1 1]": {"HSE06": -223, "DD-r²SCAN": -228, "r²SCAN": -220}, "[0 1 -1]": {"HSE06": -267, "DD-r²SCAN": -273, "r²SCAN": -263}}}}], "levels": [{"transition": "(0/-1)", "above_the_valence_band_eV": {"HSE06": 0.53, "DD-r²SCAN": 0.85, "r²SCAN": 0.29}, "growth_of_its_distance_from_the_valence_band_meV_per_GPa": {"HSE06": 1, "DD-r²SCAN": 1, "r²SCAN": 1}, "growth_of_its_distance_from_the_conduction_band_meV_per_GPa": {"HSE06": 2, "DD-r²SCAN": 2, "r²SCAN": 2}}, {"transition": "(-1/-2)", "above_the_valence_band_eV": {"HSE06": 1.85, "DD-r²SCAN": 2.21, "r²SCAN": 1.4}, "growth_of_its_distance_from_the_valence_band_meV_per_GPa": {"HSE06": 5, "DD-r²SCAN": 5, "r²SCAN": 5}, "growth_of_its_distance_from_the_conduction_band_meV_per_GPa": {"HSE06": -2, "DD-r²SCAN": -1, "r²SCAN": -2}}], "agreement_of_the_methods": "Each of the defect's volumes and slopes has 3 methods. Of the 27 that aren't close to zero, they agree on every sign, and their range is a median 3% of the largest size. They agree on the order of the charges' volumes.", "series_in_HSE06": {"hydrostatic_pressure": {"volume_change_%": [-1.5, 0.0, 1.5], "pressure_GPa": [6.24, 0.0, -5.89], "band_gap_eV": [5.824, 5.805, 5.784], "charge_0": {"change_in_formation_energy_meV": [465, 0, -459], "mean_distance_from_Mg_to_its_4_nearest_N_Å": [1.833, 1.843, 1.852], "mean_distance_from_Be_to_its_4_nearest_N_Å": [1.627, 1.637, 1.647]}, "charge_-1": {"change_in_formation_energy_meV": [475, 0, -469], "mean_distance_from_Be_to_its_4_nearest_N_Å": [1.628, 1.638, 1.648], "mean_distance_from_Mg_to_its_4_nearest_N_Å": [1.821, 1.831, 1.84]}, "charge_-2": {"change_in_formation_energy_meV": [507, 0, -501], "mean_distance_from_Mg_to_its_4_nearest_N_Å": [1.809, 1.818, 1.827], "mean_distance_from_Be_to_its_4_nearest_N_Å": [1.632, 1.642, 1.652]}, "(0/-1)_above_the_valence_band_eV": [0.543, 0.533, 0.522], "(-1/-2)_above_the_valence_band_eV": [1.877, 1.845, 1.813]}, "biaxial_strain_on_(0 0 1)_unless_another_is_named": {"strain_%": [-2.0, -1.0, 0.0, 1.0, 2.0], "stress_GPa": [-20.32, -9.8, 0.0, 9.12, 17.6], "volume_change_per_unit_strain": 1.56, "band_gap_eV": [5.566, 5.687, 5.805, 5.522, 5.257], "rise_of_the_valence_top_beyond_its_mean_slope_meV": [110, 52, 0, 95, 186], "what_spin–orbit_coupling_would_add_to_that_rise_meV": [-1, -1, 0, -8, -7], "charge_0": {"plane": ["(0 0 1)", "(0 0 1)", null, "(0 1 0)", "(0 1 0)"], "change_in_formation_energy_meV": [764, 398, 0, -540, -1094], "mean_distance_from_Mg_to_its_4_nearest_N_Å": [1.823, 1.833, 1.843, 1.852, 1.863], "mean_distance_from_Be_to_its_4_nearest_N_Å": [1.62, 1.628, 1.637, 1.648, 1.66]}, "charge_-1": {"plane": ["(1 0 0)", "(1 0 0)", null, "(0 0 1)", "(0 0 1)"], "change_in_formation_energy_meV": [729, 376, 0, -620, -1246], "mean_distance_from_Be_to_its_4_nearest_N_Å": [1.621, 1.629, 1.638, 1.649, 1.661], "mean_distance_from_Mg_to_its_4_nearest_N_Å": [1.812, 1.821, 1.831, 1.84, 1.851]}, "charge_-2": {"plane": ["(1 0 0)", "(1 0 0)", null, "(0 0 1)", "(0 0 1)"], "change_in_formation_energy_meV": [743, 382, 0, -735, -1468], "mean_distance_from_Mg_to_its_4_nearest_N_Å": [1.8, 1.809, 1.818, 1.828, 1.838], "mean_distance_from_Be_to_its_4_nearest_N_Å": [1.624, 1.633, 1.642, 1.653, 1.664]}, "(0/-1)_above_the_valence_band_eV": [0.497, 0.51, 0.533, 0.453, 0.38], "(-1/-2)_above_the_valence_band_eV": [1.86, 1.851, 1.845, 1.729, 1.623]}, "uniaxial_stress_along_[1 1 0]_unless_another_is_named": {"strain_%": [-1.0, 0.0, 1.0], "stress_GPa": [-9.84, 0.0, 9.25], "volume_change_per_unit_strain": 0.79, "band_gap_eV": [5.718, 5.805, 5.655], "rise_of_the_valence_top_beyond_its_mean_slope_meV": [53, 0, 47], "what_spin–orbit_coupling_would_add_to_that_rise_meV": [-7, 0, -7], "charge_0": {"direction": ["[1 1 0]", null, "[0 1 -1]"], "change_in_formation_energy_meV": [161, 0, -284], "mean_distance_from_Mg_to_its_4_nearest_N_Å": [1.838, 1.843, 1.848], "mean_distance_from_Be_to_its_4_nearest_N_Å": [1.635, 1.637, 1.643]}, "charge_-1": {"direction": ["[0 1 1]", null, "[0 1 -1]"], "change_in_formation_energy_meV": [101, 0, -328], "mean_distance_from_Be_to_its_4_nearest_N_Å": [1.635, 1.638, 1.644], "mean_distance_from_Mg_to_its_4_nearest_N_Å": [1.826, 1.831, 1.836]}, "charge_-2": {"direction": ["[0 1 1]", null, "[1 1 0]"], "change_in_formation_energy_meV": [114, 0, -381], "mean_distance_from_Mg_to_its_4_nearest_N_Å": [1.814, 1.818, 1.823], "mean_distance_from_Be_to_its_4_nearest_N_Å": [1.639, 1.642, 1.648]}, "(0/-1)_above_the_valence_band_eV": [0.473, 0.533, 0.489], "(-1/-2)_above_the_valence_band_eV": [1.858, 1.845, 1.792]}}, "run_times": ["HSE06 relaxation and search for lower states of the perfect supercell, in the DFT code (256 atoms): 29 s on one H200.", "HSE06 relaxation and search for lower states, in the DFT code, 3 runs (256 atoms): 38 to 44 s each on one H100.", "HSE06 relaxations and searches for lower states under strain of the perfect supercell, in the DFT code, 2 runs (256 atoms): 44 to 46 s each on one H100.", "HSE06 relaxations and searches for lower states under strain of the perfect supercell, in the DFT code, 5 runs (256 atoms): 46 to 103 s each on one H200.", "HSE06 relaxations and searches for lower states under strain, in the DFT code, 3 runs (256 atoms): 170 to 210 s each on one H100.", "DD-r²SCAN relaxation and search for lower states of the perfect supercell, in the DFT code (256 atoms): 29 s on one H200.", "DD-r²SCAN relaxation and search for lower states, in the DFT code, 3 runs (256 atoms): 35 to 44 s each on one H100.", "r²SCAN relaxation and search for lower states of the perfect supercell, in the DFT code (256 atoms): 100 s on 8 vCPUs (AMD EPYC).", "r²SCAN relaxation and search for lower states, in the DFT code, 3 runs (256 atoms): 203 to 463 s each on 8 vCPUs (AMD EPYC 9755)."]}